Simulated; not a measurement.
{"material": "P3₁21 IrGe₄(0001) on R3m MoS₂(0001)", "family": "metals on semiconductors and insulators", "design": {"substrate": "MoS2 R3m", "film": "IrGe4", "fit": 1}, "method": "One abrupt interface between two stoichiometric slabs in vacuum, at 0 K, with the film strained to the substrate. Indices are on the axes of each space group's standard setting. Each crystal was relaxed beforehand in r²SCAN+rVV10 in VASP. The learned potential PET-MAD ranked its faces and endings, and with D3 chose the arrangement, and but for magnetic metals and some other magnets set the film's thinning and inner displacements and each slab's far face, which DFT holds as they are. r²SCAN+rVV10 in our DFT code (PAW, 480 eV, dipole correction) relaxed up to 6 Å on each side of the interface, and the same atoms of each slab alone, for up to three pairs of endings. The values are those of the pair with the highest work of separation less the cost of its two cuts, which is the potential's less what the bare slabs gain in DFT. That pair's bare film is then compared, by its shape, with a table, made once beforehand, of the substrates that this library's calculations relaxed for the same cut of its face. Here the most like of them lies clearly above the lowest in a cell that tiles this one, of those with no more paired anions. So the film is also started from that lowest slab, strained to fit, and relaxed and run in the same way as the search's. It ends 0.24 J/m² lower, so the work of separation, the film's bare levels and the dipole are that film's. Band edges are those of the unstrained bulk crystals in HSE06, plus any spin–orbit shift, lined up by the atoms' potentials in each slab's middle, and followed to the interface along any field there. The spin–orbit shifts of MoS₂ are from r²SCAN in VASP.", "check_against_measurements": {"summary": "The barriers were compared with published measurements on 249 pairs, whatever face was measured and with a pair's two barriers related by its measured gap, and were 0.45 eV off for electrons and 0.53 for holes (root mean square), with the largest misses on wide gaps. Their differences between two substrates under one metal beat predicting none, though for electrons only narrowly without the gaps of over 5 eV, but those between two metals on one substrate didn't: they were 0.44 eV off against 0.38, though 70% of those measured at 0.2 eV or more had the right sign. The works were compared with those of 62 pairs, mostly from liquid drops on ceramics or glass and then raised by 28% (the median by which the solid metals' calculated surface energies exceed their liquids' measured surface tensions), and were 0.76 J/m² too high on average, most of all on nitrides, SiC and diamond, and their differences were worse than predicting none (1.04 against 0.54 J/m²). The dipole is unchecked. Where two metals' barriers were calculated to differ by 0.65 eV or more, the measured difference was typically a third of that, so a ranking of metals is the calculation's, and may not hold in real contacts. The 25 electron barriers that were calculated at 0.6 eV or less, with 1.5 eV or more for holes, were 0.5 eV too low on average. About a fifth of the library was added after this comparison: most of its magnets, ordered alloys and semimetals, every crystal of over 24 atoms, and those with Pr, Nd or a noble gas. Eleven electron barriers with those metals, seven of them Cr's, were then 0.77 eV off, or 0.43 without Cr on BN, which was 2.2 eV too low. Three more were stopped unfinished.", "properties": {"electron barrier": {"bar": "missed, with an error in a change of substrate of 0.63 eV, against a bar of 0.40 and 1.31 for predicting no change", "least_change_taken_as_resolved": "0.65 eV"}, "hole barrier": {"bar": "missed, with an error in a change of substrate of 0.80 eV, against a bar of 0.40 and 1.71 for predicting no change", "least_change_taken_as_resolved": "0.8 eV"}}, "failed": {"a barrier's change between two metals on one substrate": "an error of 0.44 eV, against a bar of 0.40 and 0.38 for predicting no change", "work of separation": "an error in a change of 1.04 J/m², against a bar of 0.45 and 0.54 for predicting no change"}}, "known_limit": "Against measurements of liquid metals on crystals with a gap, this method's works of separation did worse than predicting no change. They are those of ideal, clean faces, and can be many times the measured ones, above all on diamond, SiC and nitrides. Our DFT code often warns that a k-mesh, which is shifted off Γ, lacks the crystal's symmetry. For 107 bulk crystals with that warning, the HSE06 gaps were within 0.1 eV of VASP's. Its effect on the slabs is untested.", "warnings": ["Nothing tests how far the two crystals would react in time, or whether this interface could be grown. Other faces, endings or oxygen contents can give very different values."], "caution": "Some of these results are doubtful; see the notes after them.", "substrate": {"formula": "MoS2", "space_group": "R3m", "lattice_lengths_A": [3.178, 3.178, 18.608], "face": "(0001)", "cells_in_the_ending": 1, "outer_planes_before_relaxing": "S, Mo at 1.6 Å", "on_the_relaxed_bare_face": "each element's outermost atom lies at a depth of 0.0 Å for S and 1.6 Å for Mo", "hse06_gap_eV": 1.41, "r2scan_rvv10_gap_without_spin_orbit_coupling_eV": 1.02, "spin_orbit_coupling_included": true, "bare_ionisation_energy_eV": 5.74, "bare_electron_affinity_eV": 4.33}, "film": {"formula": "IrGe4", "space_group": "P3_121", "lattice_lengths_A": [6.206, 6.206, 7.779], "face": "(0001)", "cells_in_the_ending": 1, "outer_planes_before_relaxing": "Ge, Ir at 0.4 Å, Ge at 0.8 Å, Ge₂ at 1.7 Å", "on_the_relaxed_bare_face": "each element's outermost atom lies at a depth of 0.0 Å for Ge and 0.4 Å for Ir", "note": "The lattice lengths are the unstrained crystal's, and the bare levels the strained film's.", "bare_work_function_eV": 4.71}, "fit": "1 cell of IrGe₄(0001) on 4 of MoS₂(0001), with [1-210] along [1-210], in 35.0 Å² and 73 atoms; the film is strained by +2.4% and +2.4% in the plane and −1.8% along its normal", "values": {"electron_barrier_eV": null, "hole_barrier_eV": null, "work_of_separation_J_per_m2": 0.46, "shortest_distance_across_A": 2.4, "interface_dipole_eV": null}, "standard_errors": {}, "definitions": {"electron_barrier_eV": "The substrate's conduction edge less the Fermi level.", "hole_barrier_eV": "The Fermi level less the substrate's valence edge.", "work_of_separation_J_per_m2": "The energy to part the interface into two relaxed slabs, with the film still strained.", "shortest_distance_across_A": "The shortest distance between an atom of the substrate and one of the film.", "interface_dipole_eV": "How far joining raises the film's levels against the substrate's, from where a common vacuum level puts them."}, "search": ["the learned potential PET-MAD, with D3's dispersion, relaxed 48 placings of 3 pairs of endings, and has a work of separation of 0.80 J/m² for this one, against its own bare slabs", "MoS₂ ends, before relaxing and in one cell of its face, in S, Mo at 1.6 Å", "IrGe₄ ends, before relaxing and in one cell of its face, in Ge, Ir at 0.4 Å, Ge at 0.8 Å, Ge₂ at 1.7 Å", "IrGe₄ is chiral, and the search may have laid it in either hand"], "other_endings": null, "bonding": "shortest distance across 2.40 Å (Ir–S, the film's atom first); contacts within 1.17 times their covalent radii and 0.7 Å of both atoms' shortest: Ir–S 2.9 per nm² at 2.40 Å, Ge–S 2.9 per nm² at 2.49 Å", "structure": {"cell_A": [[6.355, 0.0, 0.0], [-3.178, 5.504, 0.0], [0.0, 0.0, 50.4]], "symbols": "S Mo S S Mo S S Mo S S Mo S S Mo S S Mo S S Mo S S Mo S S Mo S S Mo S S Mo S S Mo S S Mo S S Mo S S Mo S S Mo S Ge Ge Ge Ir Ge Ge Ge Ge Ir Ge Ge Ge Ge Ir Ge Ge Ge Ge Ir Ge Ge Ge Ge Ir Ge", "substrate_atoms": 48, "positions_from_the_learned_potential_A": [[1.59, 0.93, 7.43], [1.59, 2.76, 8.98], [1.59, 0.93, 10.53], [-0.0, 0.0, 13.57], [-0.0, 1.83, 15.12], [0.0, 0.0, 16.68], [-0.0, 1.83, 19.77], [1.59, 0.92, 21.33], [0.0, 1.83, 22.88], [1.6, 0.9, 25.89], [1.59, 2.76, 27.43], [1.61, 0.89, 28.92], [-0.0, 3.68, 7.43], [3.18, 0.01, 8.98], [-0.0, 3.68, 10.53], [4.77, 2.75, 13.57], [-1.59, 4.59, 15.12], [-1.59, 2.75, 16.68], [-1.59, 4.59, 19.77], [-0.0, 3.67, 21.33], [-1.59, 4.59, 22.88], [0.01, 3.66, 25.87], [0.05, 5.47, 27.45], [0.02, 3.66, 29.01], [4.76, 0.93, 7.43], [-1.59, 2.76, 8.98], [4.76, 0.93, 10.53], [3.18, 0.0, 13.57], [3.18, 1.83, 15.12], [3.18, 0.0, 16.68], [3.18, 1.83, 19.77], [4.77, 0.92, 21.33], [3.18, 1.83, 22.88], [4.78, 0.91, 25.89], [-1.57, 2.74, 27.46], [4.78, 0.92, 29.07], [3.18, 3.68, 7.43], [-0.0, 0.01, 8.98], [3.18, 3.68, 10.53], [1.59, 2.75, 13.57], [1.59, 4.59, 15.12], [1.59, 2.75, 16.68], [1.59, 4.59, 19.77], [3.18, 3.67, 21.33], [1.59, 4.59, 22.88], [3.19, 3.65, 25.88], [3.16, 5.48, 27.45], [3.18, 3.65, 28.99], [3.93, 3.09, 42.97], [2.22, 5.14, 42.84], [-0.13, 4.23, 42.0], [1.93, 2.86, 41.38], [-0.07, 1.42, 41.1], [4.18, 3.17, 40.27], [2.72, 0.69, 40.32], [1.51, 4.06, 39.33], [4.94, 1.06, 38.95], [-2.29, 5.38, 38.66], [3.42, 2.8, 37.7], [-0.01, 2.77, 37.69], [4.05, 0.11, 36.8], [-1.43, 4.49, 36.42], [1.6, 1.53, 36.13], [4.14, 2.43, 35.06], [2.71, 4.85, 35.21], [-0.28, 4.22, 34.12], [1.86, 2.78, 34.0], [-0.23, 1.38, 33.69], [-1.65, 3.36, 31.95], [2.98, 0.89, 32.72], [2.14, 4.19, 32.07], [5.13, 1.0, 31.46], [1.1, 0.34, 31.24]], "relaxed_positions_A": [[1.59, 0.93, 7.43], [1.59, 2.76, 8.98], [1.59, 0.93, 10.53], [0.0, 0.0, 13.57], [0.0, 1.83, 15.12], [0.0, 0.0, 16.68], [0.0, 1.83, 19.77], [1.59, 0.92, 21.33], [0.0, 1.83, 22.88], [1.61, 0.98, 25.92], [1.6, 2.83, 27.46], [1.61, 0.98, 28.99], [-0.0, 3.68, 7.43], [3.18, 0.01, 8.98], [-0.0, 3.68, 10.53], [4.77, 2.75, 13.57], [-1.59, 4.59, 15.12], [-1.59, 2.75, 16.68], [-1.59, 4.59, 19.77], [0.0, 3.67, 21.33], [-1.59, 4.59, 22.88], [0.01, 3.74, 25.92], [0.04, 5.57, 27.48], [0.02, 3.75, 29.05], [4.76, 0.93, 7.43], [-1.59, 2.76, 8.98], [4.76, 0.93, 10.53], [3.18, 0.0, 13.57], [3.18, 1.83, 15.12], [3.18, 0.0, 16.68], [3.18, 1.83, 19.77], [4.77, 0.92, 21.33], [3.18, 1.83, 22.88], [4.79, 0.99, 25.94], [-1.56, 2.82, 27.5], [4.81, 0.99, 29.12], [3.18, 3.68, 7.43], [-0.0, 0.01, 8.98], [3.18, 3.68, 10.53], [1.59, 2.75, 13.57], [1.59, 4.59, 15.12], [1.59, 2.75, 16.68], [1.59, 4.59, 19.77], [3.18, 3.67, 21.33], [1.59, 4.59, 22.88], [3.21, 3.73, 25.92], [3.19, 5.57, 27.48], [3.19, 3.74, 29.02], [3.93, 2.97, 43.03], [2.23, 5.02, 42.89], [-0.13, 4.11, 42.05], [1.94, 2.74, 41.43], [-0.07, 1.3, 41.16], [4.19, 3.05, 40.33], [2.73, 0.57, 40.38], [1.51, 3.94, 39.38], [4.94, 0.94, 39.01], [-2.28, 5.26, 38.71], [3.42, 2.68, 37.76], [-0.01, 2.65, 37.75], [4.05, -0.01, 36.85], [-1.43, 4.37, 36.47], [1.61, 1.42, 36.2], [4.13, 2.31, 35.11], [2.7, 4.71, 35.26], [-0.27, 4.14, 34.2], [1.83, 2.65, 34.02], [-0.26, 1.24, 33.77], [-1.74, 3.27, 32.17], [2.98, 0.76, 32.78], [2.06, 4.12, 32.13], [5.1, 0.94, 31.5], [1.06, 0.24, 31.3]], "largest_force_eV_per_A": 0.06}, "notes_on_the_results": {"warnings": ["Alone, the slab of IrGe₄ has rearranged, moving an atom of Ge by 2.0 Å. Its bare levels are that slab's, and the work is measured against it.", "The joined cell is the search's own, and wasn't started again from the lower bare film, so it may not be the lowest. A lower one would have a higher work, and could have another line-up and dipole.", "The comparison with measurements had each search's own bare slabs and joined cell, so it doesn't test a work that is found this way."], "why_null": "Values of electron_barrier_eV, hole_barrier_eV, interface_dipole_eV and other_endings that aren't known to be sound are left out."}, "run_times": ["structure search with the learned potential PET-MAD and D3 (73 atoms): 213 s on 16 vCPUs (AMD EPYC).", "r²SCAN+rVV10 potentials and edges of a bulk crystal in our DFT code (3 atoms): 9 s on 16 vCPUs (AMD EPYC).", "HSE06 band edges of a bulk crystal in our DFT code (3 atoms): 17 s on 16 vCPUs (AMD EPYC).", "r²SCAN+rVV10 relaxation of a slab in our DFT code, 7 runs (25 to 73 atoms): 34 to 419 s each on 16 vCPUs (AMD EPYC).", "r²SCAN+rVV10 single point of a slab in our DFT code, 7 runs (25 to 73 atoms): 36 to 172 s each on 16 vCPUs (AMD EPYC, Intel Xeon).", "r²SCAN+rVV10 relaxation of the film that starts from the table's slab in our DFT code (25 atoms): 126 s on 16 vCPUs (Intel Xeon).", "r²SCAN+rVV10 single point of the film that starts from the table's slab in our DFT code (25 atoms): 64 s on 16 vCPUs (Intel Xeon).", "HSE06 band edges of MoS₂, at listed points and over the zone, in our DFT code (3 atoms): 16 s on 16 vCPUs (AMD EPYC)."]}